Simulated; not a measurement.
{"material": "F-43m GaSb(110) on Fm-3m PbS(100)", "family": "junctions of semiconductors and insulators", "design": {"substrate": "PbS", "film": "GaSb", "fit": 1}, "method": "One abrupt interface between two stoichiometric slabs in vacuum, at 0 K, with the film strained to the substrate. Indices are on the axes of each space group's standard setting. Each crystal was relaxed beforehand in r²SCAN+rVV10 in VASP. The learned potential PET-MAD ranked its faces and endings, and with D3 chose the arrangement, and but for magnetic metals and some other magnets set the film's thinning and inner displacements and each slab's far face, which DFT holds as they are. r²SCAN+rVV10 in our DFT code (PAW, 480 eV, dipole correction) relaxed up to 6 Å on each side of the interface, and the same atoms of each slab alone, for up to three pairs of endings. The values are those of the pair with the highest work of separation less the cost of its two cuts, which is the potential's less what the bare slabs gain in DFT. Band edges are those of the unstrained bulk crystals in HSE06, plus any spin–orbit shift, lined up by the atoms' potentials in each slab's middle, and followed to the interface along any field there. The spin–orbit shifts of PbS are HSE06's own, on that build. They're how far the whole zone's edges move, against the mean potential, when the coupling is turned on. The spin–orbit shifts of GaSb are from r²SCAN in VASP.", "check_against_measurements": {"summary": "The valence offsets were compared with published measurements on 103 pairs, whatever face was measured, and the conduction offsets on 40, many of them derived from measured gaps. They were 0.91 and 0.93 eV off (root mean square). Half of the valence offsets were within 0.38 eV, but 19 missed by over 1 eV, and the worst by 3.9 eV. Sorted afterwards, those with a face that is said to be made neutral by a partly filled plane, or with a warning of a field, did no better than predicting no change, and those with a gap of over 6 eV were about 1.2 eV off. The work and the dipole are unchecked. About a fifth of the library was added after this comparison: most of its magnets, ordered alloys and semimetals, every crystal of over 24 atoms, and those with Pr, Nd or a noble gas.", "properties": {"valence offset": {"bar": "missed, with a mean error in a change of 0.92 eV, against a bar of 0.35 and 1.76 for predicting no change", "least_change_taken_as_resolved": "0.95 eV"}, "conduction offset": {"bar": "missed, with a mean error in a change of 0.70 eV, against a bar of 0.35 and 1.42 for predicting no change", "least_change_taken_as_resolved": "0.95 eV"}}}, "known_limit": "Our DFT code often warns that a k-mesh, which is shifted off Γ, lacks the crystal's symmetry. For 107 bulk crystals with that warning, the HSE06 gaps were within 0.1 eV of VASP's. Its effect on the slabs is untested.", "warnings": ["Nothing tests how far the two crystals would react in time, or whether this interface could be grown. Other faces, endings or oxygen contents can give very different values."], "caution": "Some of these results are doubtful; see the notes after them.", "substrate": {"formula": "PbS", "space_group": "Fm-3m", "lattice_lengths_A": [5.944, 5.944, 5.944], "face": "(100)", "cells_in_the_ending": 1, "outer_planes_before_relaxing": "PbS, PbS at 3.0 Å", "on_the_relaxed_bare_face": "each element's outermost atom lies at a depth of 0.0 Å for Pb and 0.0 Å for S", "hse06_gap_eV": 0.3, "r2scan_rvv10_gap_without_spin_orbit_coupling_eV": 0.59, "spin_orbit_coupling_included": true, "bare_ionisation_energy_eV": 4.4, "bare_electron_affinity_eV": 4.1}, "film": {"formula": "GaSb", "space_group": "F-43m", "lattice_lengths_A": [6.11, 6.11, 6.11], "face": "(110)", "cells_in_the_ending": 1, "outer_planes_before_relaxing": "GaSb, GaSb at 2.2 Å", "on_the_relaxed_bare_face": "each element's outermost atom lies at a depth of 0.0 Å for Sb and 0.8 Å for Ga", "note": "The lattice lengths are the unstrained crystal's, and the bare levels the strained film's.", "hse06_gap_eV": 0.61, "r2scan_rvv10_gap_without_spin_orbit_coupling_eV": 0.49, "spin_orbit_coupling_included": true, "bare_ionisation_energy_eV": 4.58, "bare_electron_affinity_eV": 3.97}, "fit": "2 cells of GaSb(110) on 3 of PbS(100), with [1-10] along [011], in 53.0 Å² and 92 atoms; the film is strained by +3.2% and −2.7% in the plane and −0.6% along its normal", "values": {"valence_offset_eV": null, "conduction_offset_eV": null, "work_of_separation_J_per_m2": 0.48, "shortest_distance_across_A": 2.4, "interface_dipole_eV": null, "alignment": null}, "standard_errors": {}, "definitions": {"valence_offset_eV": "The film's valence edge less the substrate's.", "conduction_offset_eV": "The film's conduction edge less the substrate's.", "work_of_separation_J_per_m2": "The energy to part the interface into two relaxed slabs, with the film still strained.", "shortest_distance_across_A": "The shortest distance between an atom of the substrate and one of the film.", "interface_dipole_eV": "How far joining raises the film's levels against the substrate's, from where a common vacuum level puts them."}, "search": ["the learned potential PET-MAD, with D3's dispersion, relaxed 32 placings, and has a work of separation of 0.44 J/m² for this one", "PbS ends, before relaxing and in one cell of its face, in PbS, PbS at 3.0 Å", "GaSb ends, before relaxing and in one cell of its face, in GaSb, GaSb at 2.2 Å"], "other_endings": [], "bonding": "shortest distance across 2.40 Å (Ga–S, the film's atom first); contacts within 1.17 times their covalent radii and 0.7 Å of both atoms' shortest: Ga–S 3.8 per nm² at 2.40–2.42 Å, Sb–Pb 3.8 per nm² at 2.95–3.03 Å", "structure": {"cell_A": [[4.203, 0.0, 0.0], [0.0, 12.61, 0.0], [0.0, 0.0, 60.48]], "symbols": "Pb S Pb S Pb S Pb S Pb S Pb S Pb S Pb S Pb S Pb S Pb S Pb S Pb S Pb S Pb S Pb S Pb S Pb S Pb S Pb S Pb S Pb S Pb S Pb S Ga Sb Ga Sb Ga Sb Ga Sb Ga Sb Ga Sb Ga Sb Ga Sb Ga Sb Ga Sb Ga Sb Ga Sb Ga Sb Ga Sb Ga Sb Ga Sb Ga Sb Ga Sb Ga Sb Ga Sb Ga Sb Ga Sb", "substrate_atoms": 48, "positions_from_the_learned_potential_A": [[2.11, 2.1, 7.52], [0.01, 0.01, 7.57], [0.0, 12.61, 10.34], [2.11, 2.1, 10.3], [2.1, 2.1, 13.45], [0.0, 0.0, 13.45], [0.0, 0.0, 16.42], [2.1, 2.1, 16.42], [2.1, 2.1, 19.4], [0.0, 0.0, 19.4], [0.0, 0.0, 22.37], [2.1, 2.1, 22.37], [2.09, 2.12, 25.33], [4.2, 12.55, 25.55], [4.19, 0.14, 28.36], [2.09, 2.26, 28.07], [2.11, 6.31, 7.52], [0.01, 4.21, 7.57], [0.0, 4.2, 10.34], [2.11, 6.3, 10.3], [2.1, 6.3, 13.45], [0.0, 4.2, 13.45], [4.2, 4.2, 16.42], [2.1, 6.3, 16.42], [2.1, 6.3, 19.4], [4.2, 4.2, 19.4], [0.0, 4.2, 22.37], [2.1, 6.3, 22.37], [2.09, 6.34, 25.2], [4.2, 4.24, 25.24], [4.19, 4.08, 28.28], [2.09, 6.25, 29.4], [2.11, 10.51, 7.52], [0.01, 8.41, 7.57], [0.0, 8.4, 10.34], [2.11, 10.51, 10.3], [2.1, 10.51, 13.45], [0.0, 8.41, 13.45], [0.0, 8.41, 16.42], [2.1, 10.51, 16.42], [2.1, 10.51, 19.4], [0.0, 8.41, 19.4], [0.0, 8.41, 22.37], [2.1, 10.51, 22.37], [2.1, 10.45, 25.36], [4.2, 8.4, 25.23], [4.19, 8.06, 28.81], [2.09, 10.85, 28.74], [2.08, 4.35, 52.16], [4.18, 3.02, 52.96], [4.19, 1.68, 50.65], [2.08, 0.08, 50.52], [2.09, 4.79, 48.39], [4.19, 3.19, 48.42], [4.19, 1.65, 46.26], [2.08, 0.06, 46.26], [2.08, 4.8, 44.12], [4.18, 3.21, 44.12], [4.19, 1.65, 41.97], [2.08, 0.06, 41.97], [2.08, 4.8, 39.82], [4.18, 3.21, 39.82], [4.19, 1.65, 37.68], [2.08, 0.06, 37.68], [2.09, 4.73, 35.58], [4.19, 3.14, 35.51], [4.19, 1.66, 33.26], [2.09, 0.05, 33.15], [2.09, 4.93, 31.41], [4.19, 3.37, 31.24], [2.08, 10.65, 52.16], [4.18, 9.33, 52.96], [4.19, 7.99, 50.65], [2.08, 6.38, 50.52], [2.09, 11.09, 48.39], [4.19, 9.49, 48.42], [4.19, 7.96, 46.26], [2.08, 6.36, 46.26], [2.08, 11.11, 44.12], [4.18, 9.51, 44.12], [4.19, 7.96, 41.97], [2.08, 6.36, 41.97], [2.08, 11.11, 39.82], [4.18, 9.51, 39.82], [4.19, 7.96, 37.68], [2.08, 6.36, 37.68], [2.09, 11.21, 35.44], [4.19, 9.62, 35.62], [4.19, 7.92, 33.65], [2.09, 6.4, 33.56], [2.09, 10.79, 31.13], [4.19, 9.32, 31.47]], "relaxed_positions_A": [[2.11, 2.1, 7.52], [0.01, 0.01, 7.57], [0.0, 12.61, 10.34], [2.11, 2.1, 10.3], [2.1, 2.1, 13.45], [0.0, 0.0, 13.45], [0.0, 0.0, 16.42], [2.1, 2.1, 16.42], [2.1, 2.1, 19.4], [0.0, 0.0, 19.4], [0.0, 0.0, 22.37], [2.1, 2.1, 22.37], [2.09, 2.1, 25.34], [4.2, 12.56, 25.54], [4.19, 0.13, 28.4], [2.09, 2.26, 28.06], [2.11, 6.31, 7.52], [0.01, 4.21, 7.57], [0.0, 4.2, 10.34], [2.11, 6.3, 10.3], [2.1, 6.3, 13.45], [0.0, 4.2, 13.45], [4.2, 4.2, 16.42], [2.1, 6.3, 16.42], [2.1, 6.3, 19.4], [4.2, 4.2, 19.4], [0.0, 4.2, 22.37], [2.1, 6.3, 22.37], [2.1, 6.31, 25.21], [4.2, 4.23, 25.2], [4.19, 4.1, 28.28], [2.09, 6.24, 29.39], [2.11, 10.51, 7.52], [0.01, 8.41, 7.57], [0.0, 8.4, 10.34], [2.11, 10.51, 10.3], [2.1, 10.51, 13.45], [0.0, 8.41, 13.45], [0.0, 8.41, 16.42], [2.1, 10.51, 16.42], [2.1, 10.51, 19.4], [0.0, 8.41, 19.4], [0.0, 8.41, 22.37], [2.1, 10.51, 22.37], [2.1, 10.45, 25.38], [4.2, 8.4, 25.21], [4.19, 8.03, 28.78], [2.09, 10.82, 28.71], [2.08, 4.36, 52.16], [4.19, 3.03, 52.95], [4.19, 1.69, 50.64], [2.09, 0.09, 50.51], [2.09, 4.8, 48.39], [4.19, 3.2, 48.42], [4.19, 1.66, 46.26], [2.09, 0.07, 46.26], [2.09, 4.81, 44.11], [4.19, 3.22, 44.11], [4.19, 1.66, 41.96], [2.09, 0.07, 41.96], [2.09, 4.81, 39.82], [4.19, 3.22, 39.82], [4.19, 1.66, 37.67], [2.09, 0.07, 37.67], [2.09, 4.74, 35.57], [4.19, 3.15, 35.49], [4.19, 1.67, 33.26], [2.09, 0.06, 33.13], [2.09, 4.93, 31.4], [4.19, 3.35, 31.21], [2.08, 10.66, 52.16], [4.19, 9.34, 52.95], [4.19, 8.0, 50.64], [2.09, 6.39, 50.51], [2.09, 11.1, 48.39], [4.19, 9.5, 48.42], [4.19, 7.97, 46.26], [2.09, 6.37, 46.26], [2.09, 11.12, 44.11], [4.19, 9.52, 44.11], [4.19, 7.97, 41.96], [2.09, 6.37, 41.96], [2.09, 11.12, 39.82], [4.19, 9.52, 39.82], [4.19, 7.97, 37.67], [2.09, 6.37, 37.67], [2.09, 11.21, 35.43], [4.19, 9.63, 35.61], [4.19, 7.93, 33.65], [2.09, 6.41, 33.55], [2.09, 10.79, 31.12], [4.19, 9.31, 31.44]], "largest_force_eV_per_A": 0.058}, "notes_on_the_results": {"warnings": ["Spin–orbit coupling may close or invert PbS's gap, so its edges may be out by a few tenths of an eV.", "The comparison with measurements had no search of the whole zone, and took every spin–orbit shift from r²SCAN, so it doesn't test how the edges of PbS are found here."], "why_null": "Values of valence_offset_eV, conduction_offset_eV, interface_dipole_eV and alignment that aren't known to be sound are left out."}, "run_times": ["structure search with the learned potential PET-MAD and D3 (92 atoms): 164 s on 16 vCPUs (AMD EPYC).", "r²SCAN+rVV10 potentials and edges of a bulk crystal in our DFT code, 2 runs (2 atoms): 4 to 5 s each on 16 vCPUs (AMD EPYC).", "HSE06 band edges of a bulk crystal in our DFT code, 2 runs (2 atoms): 8 s each on 16 vCPUs (AMD EPYC).", "r²SCAN+rVV10 relaxation of a slab in our DFT code, 3 runs (44 to 92 atoms): 18 to 155 s each on 16 vCPUs (AMD EPYC).", "r²SCAN+rVV10 single point of a slab in our DFT code, 3 runs (44 to 92 atoms): 16 to 176 s each on 16 vCPUs (AMD EPYC, Intel Xeon).", "HSE06 band edges of PbS, at listed points and over the zone, in our DFT code (2 atoms): 9 s on 16 vCPUs (AMD EPYC).", "HSE06 band edges of PbS over the zone, without and with spin–orbit coupling, each started from r²SCAN, in our DFT code (2 atoms): 54 s on 16 vCPUs (Intel Xeon).", "HSE06 band edges of GaSb, at listed points and over the zone, in our DFT code (2 atoms): 11 s on 16 vCPUs (AMD EPYC)."]}